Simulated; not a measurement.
{"series": "Tensile strength of the Σ9 (114)[1-10] symmetric tilt boundary of W (bcc) with guests, at 4.7 atoms per nm²", "what_changes": "the guest", "about": "These values are gathered from the members' own records, and the series may have further members that aren't given here. A pair of members is compared in the methods that have both. The methods disagree on it if two put it in opposite orders, each by more than any stated margin, and it's otherwise too close to tell if one is within that margin. Signs are counted likewise. A percentage is null where the mean size is within the margin. Agreement between methods doesn't show that they're right.", "quantities": [{"quantity": "the ideal tensile strength, in GPa", "methods_and_checks": ["Plane-wave PAW DFT in VASP 6.6.1 (our patched build, which its runs name), at 0 K, without vibrations or spin–orbit coupling. A periodic bicrystal is stretched along its boundaries' normal, with its width held at the bulk's and no shear strain, and its atoms are relaxed at each step. The strength is the highest normal stress on that path. r²SCAN, PBEsol and RPBE each have a path of their own, on their own lattice and with their own random shaking. The cell is too small for a crack or a dislocation to start locally, so this is an ideal strength, far above a real one. In our tests, other shaking and a finer k-mesh changed 15 strengths of six boundaries by a median 2%, but one by over 10% (Cu with Bi), and moved Cu's stresses before the peak by up to 9% of its strength, and Al's by about 5%. Merely rerunning an Ir boundary that rearranges changed its strength by up to 12%. Doubling the cell's narrow side lowered the strength of Mo's Σ5 (310) by 11%, and made the Σ3 (111) of Mo and W give way sooner too, but didn't change that of NiAl's Σ5 (310). A second code, our DFT code, with the unstretched cell's height and shear relaxed, gave seven r²SCAN strengths from 5% lower to 0.5% higher. This sort passed its lab check, of the sign of a guest's effect in metals, but with no margin. By the median of two or three boundaries, r²SCAN had the right sign for 36 of 37 pairs of guest and metal that mechanical tests find embrittled, and for 4 of 6 that they find strengthened. Three of those six changes are within 2% of zero, and it wrongly has Th weaken Ir by about 30%. Two more pairs had too few values. Most of the measurements are loose, and the strengths' sizes are unchecked."], "members": [{"member": "B as an interstitial", "r²SCAN": 45.7, "PBEsol": 47.3, "RPBE": 42.6}, {"member": "C as an interstitial", "r²SCAN": 42.9, "PBEsol": 42.8, "RPBE": 37.9}, {"member": "O as an interstitial", "note": "In r²SCAN, PBEsol and RPBE, the boundary with O left its starting form before its highest stress, as neighbours slid by over 1 Å, so that is a rearranged structure's.", "r²SCAN": 27.7, "PBEsol": 29.5, "RPBE": 24.8}, {"member": "P as an interstitial", "r²SCAN": 28.9, "PBEsol": 29.9, "RPBE": 25.8}, {"member": "Ni in place of W", "r²SCAN": 31.3, "PBEsol": 31.8, "RPBE": 26.5}], "agreement": {"margin": 2.4, "all methods": {"on_each_member's_sign": {"agree": 5, "disagree": 0}, "on_each_pair's_order": {"agree": 7, "disagree": 0, "too_close_to_tell": 3}}, "PBEsol against r²SCAN": {"on_each_member's_sign": {"agree": 5, "disagree": 0}, "on_each_pair's_order": {"agree": 7, "disagree": 0, "too_close_to_tell": 3}, "mean_difference": 0.96, "mean_absolute_difference_as_percent_of_the_mean_size": 2.8, "mean_absolute_difference_in_changes_between_members_as_percent_of_their_mean_size": 9.8}, "RPBE against r²SCAN": {"on_each_member's_sign": {"agree": 5, "disagree": 0}, "on_each_pair's_order": {"agree": 7, "disagree": 0, "too_close_to_tell": 3}, "mean_difference": -3.78, "mean_absolute_difference_as_percent_of_the_mean_size": 10.7, "mean_absolute_difference_in_changes_between_members_as_percent_of_their_mean_size": 11.8}}}, {"quantity": "its change from that of the clean boundary, in per cent", "methods_and_checks": ["Plane-wave PAW DFT in VASP 6.6.1 (our patched build, which its runs name), at 0 K, without vibrations or spin–orbit coupling. A periodic bicrystal is stretched along its boundaries' normal, with its width held at the bulk's and no shear strain, and its atoms are relaxed at each step. The strength is the highest normal stress on that path. r²SCAN, PBEsol and RPBE each have a path of their own, on their own lattice and with their own random shaking. The cell is too small for a crack or a dislocation to start locally, so this is an ideal strength, far above a real one. In our tests, other shaking and a finer k-mesh changed 15 strengths of six boundaries by a median 2%, but one by over 10% (Cu with Bi), and moved Cu's stresses before the peak by up to 9% of its strength, and Al's by about 5%. Merely rerunning an Ir boundary that rearranges changed its strength by up to 12%. Doubling the cell's narrow side lowered the strength of Mo's Σ5 (310) by 11%, and made the Σ3 (111) of Mo and W give way sooner too, but didn't change that of NiAl's Σ5 (310). A second code, our DFT code, with the unstretched cell's height and shear relaxed, gave seven r²SCAN strengths from 5% lower to 0.5% higher. This sort passed its lab check, of the sign of a guest's effect in metals, but with no margin. By the median of two or three boundaries, r²SCAN had the right sign for 36 of 37 pairs of guest and metal that mechanical tests find embrittled, and for 4 of 6 that they find strengthened. Three of those six changes are within 2% of zero, and it wrongly has Th weaken Ir by about 30%. Two more pairs had too few values. Most of the measurements are loose, and the strengths' sizes are unchecked."], "members": [{"member": "B as an interstitial", "r²SCAN": 33.7, "PBEsol": 31.8, "RPBE": 36.6}, {"member": "C as an interstitial", "r²SCAN": 25.4, "PBEsol": 19.5, "RPBE": 21.6}, {"member": "O as an interstitial", "note": "In r²SCAN, PBEsol and RPBE, the boundary with O left its starting form before its highest stress, as neighbours slid by over 1 Å, so that is a rearranged structure's.", "r²SCAN": -19.0, "PBEsol": -17.8, "RPBE": -20.4}, {"member": "P as an interstitial", "r²SCAN": -15.5, "PBEsol": -16.5, "RPBE": -17.3}, {"member": "Ni in place of W", "r²SCAN": -8.4, "PBEsol": -11.4, "RPBE": -15.0}], "agreement": {"margin": 10.0, "all methods": {"on_each_member's_sign": {"agree": 4, "disagree": 0, "too_close_to_tell": 1}, "on_each_pair's_order": {"agree": 6, "disagree": 0, "too_close_to_tell": 4}}, "PBEsol against r²SCAN": {"on_each_member's_sign": {"agree": 4, "disagree": 0, "too_close_to_tell": 1}, "on_each_pair's_order": {"agree": 6, "disagree": 0, "too_close_to_tell": 4}, "mean_difference": -2.12, "mean_absolute_difference_as_percent_of_the_mean_size": 12.7, "mean_absolute_difference_in_changes_between_members_as_percent_of_their_mean_size": 11.1}, "RPBE against r²SCAN": {"on_each_member's_sign": {"agree": 4, "disagree": 0, "too_close_to_tell": 1}, "on_each_pair's_order": {"agree": 6, "disagree": 0, "too_close_to_tell": 4}, "mean_difference": -2.14, "mean_absolute_difference_as_percent_of_the_mean_size": 16.2, "mean_absolute_difference_in_changes_between_members_as_percent_of_their_mean_size": 14.6}}}]}